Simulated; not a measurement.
{"formula": "SiSb2", "space_group": "Pbam", "property": "orbital make-up of the electronic states", "method": {"name": "r²SCAN+rVV10, with Löwdin's projections of the states", "program": "our DFT code", "known_error": "In our tests on 61 crystals, our DFT code and VASP agreed within 0.05 eV on a centre and 1 point on a share nine times in ten, but another choice of orbitals often changes a share by 10 to 60% of itself, and typically moves a centre by 0.1 eV, or by 0.3 for an early metal's d and 0.7 for a metal's p."}, "notes": ["Our DFT code projects the states on free atoms' orbitals, made orthogonal by Löwdin's method, and our own script averages over energy, so counts and shares are approximate.", "A shell's centre is the mean energy of the middle 80% of its filled states, over all its element's atoms, and its marks are the means around their 10% and 90% points. Its count includes its share of the bonds, so a formally empty shell has one too.", "Energies are from the valence-band top, and states are counted down to −17 eV. A shell may have gaps between its marks, so its centre is a mean and needn't be a level. Weight in a distant band can pull a mark far out, and the centre too.", "The shares of the highest filled and the lowest empty state are means over any states that are degenerate with them. Those within 0.3 eV can differ, since a flatter band nearby can outweigh that state.", "The rest of the states lies in shells that aren't named, such as most elements' outer s, or in no orbital, as between the atoms.", "These states are calculated without spin–orbit coupling, which would split Sb 5p.", "The remaining notes are on the crystal's structure and ground state.", "Without spin–orbit coupling, a narrow gap in r²SCAN+rVV10 of a compound of Sb, Te, Hg or Tl can be too wide as well as too narrow."], "structure": {"cell": {"a": 10.831, "b": 16.053, "c": 4.067}, "sites": [["Si", "4g", 0.0897, 0.1381, 0], ["Si", "4h", 0.1898, 0.7615, 0.5], ["Sb", "4g", 0.1633, 0.2903, 0], ["Sb", "4g", 0.2727, 0.0331, 0], ["Sb", "4h", 0.0533, 0.8957, 0.5], ["Sb", "4h", 0.0849, 0.6127, 0.5]], "relaxed_in": "r²SCAN+rVV10", "starting_structure": "a guess, made by putting other elements into another crystal's structure, and relaxing or resizing it with learned potentials"}, "values": {"filled_shells": {"Si 3p": {"electrons_per_atom": 2.7, "centre_eV": -4.03, "lower_mark_eV": null, "upper_mark_eV": -1.5}, "Sb 5s": {"electrons_per_atom": 1.7, "centre_eV": -9.19, "lower_mark_eV": -11.7, "upper_mark_eV": -3.5}, "Sb 5p": {"electrons_per_atom": 3.2, "centre_eV": -3.16, "lower_mark_eV": -7.6, "upper_mark_eV": -1.1}}, "shares_within_0.3_eV_of_the_valence_band_top_percent": {"Sb 5p": 74, "Si 3p": 13, "Sb 5s": 10, "the rest": 4}, "shares_within_0.3_eV_of_the_conduction_band_bottom_percent": {"Sb 5p": 53, "Si 3p": 19, "Sb 5s": 8, "the rest": 20}, "shares_of_the_highest_filled_state_percent": {"Sb 5p": 72, "Si 3p": 15, "Sb 5s": 11, "the rest": 2}, "shares_of_the_lowest_empty_state_percent": {"Sb 5p": 53, "Si 3p": 20, "Sb 5s": 4, "the rest": 22}}, "ground_state": {"method": "r²SCAN+rVV10", "program": "our DFT code", "energy_above_hull_meV_per_atom": 102, "magnetic_order": "none"}, "notes_on_the_results": {"notes": ["Part of Si 3p lies far down, among the s bands, which pull its lower mark down to −10.0 eV, so that isn't given as a value."]}, "run_times": {"this_property": ["Our DFT code, r²SCAN+rVV10 single point with density of states (24 atoms, 63 k-points, 280-point k-mesh for the density of states): 84 s on 16 vCPUs (AMD EPYC)."]}}